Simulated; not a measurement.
{"formula": "K2Po5", "space_group": "C2/m", "property": "orbital make-up of the electronic states", "method": {"name": "r²SCAN+rVV10, with Löwdin's projections of the states", "program": "our DFT code", "known_error": "In our tests on 61 crystals, our DFT code and VASP agreed within 0.05 eV on a centre and 1 point on a share nine times in ten, but another choice of orbitals often changes a share by 10 to 60% of itself, and typically moves a centre by 0.1 eV, or by 0.3 for an early metal's d and 0.7 for a metal's p."}, "notes": ["Our DFT code projects the states on free atoms' orbitals, made orthogonal by Löwdin's method, and our own script averages over energy, so counts and shares are approximate.", "A shell's centre is the mean energy of the middle 80% of its filled states, over all its element's atoms, and its marks are the means around their 10% and 90% points. Its count includes its share of the bonds, so a formally empty shell has one too.", "Energies are from the Fermi level, and states are counted down to −17 eV. A shell may have gaps between its marks, so its centre is a mean and needn't be a level. Weight in a distant band can pull a mark far out, and the centre too.", "Densities of states are of both spins, and are converged to about 5%, except beside narrow peaks and in dips. Those at the Fermi level are averaged over about 0.1 eV, so beside a steep edge they take in its tail.", "The empty d shell of K isn't projected on, though those of Ca, Sr and Ba are. So the other atoms' figures take in part of that weight, and can read up to about a fifth higher than they would beside one of those three.", "The rest of the states lies in shells that aren't named, such as most elements' outer s, or in no orbital, as between the atoms. Most metals' empty p shells aren't projected on, so their neighbours' counts and shares take in part of that weight.", "These states are calculated without spin–orbit coupling, which would split Po 6p.", "The remaining notes are on the crystal's structure and ground state.", "Nearly all the compounds of Po from which the hull is built are copies of like elements' compounds, so a missing competing phase is likelier than usual."], "values": {"filled_shells": {"K 3p": {"electrons_per_atom": 6.0, "centre_eV": -14.66, "lower_mark_eV": -14.7, "upper_mark_eV": -14.6}, "Po 6p": {"electrons_per_atom": 4.3, "centre_eV": -2.44, "lower_mark_eV": -4.6, "upper_mark_eV": -0.8}}, "states_at_the_fermi_level_per_eV_per_atom": 0.098, "mean_states_per_eV_per_atom_in_ranges_from_the_fermi_level": {"−1.5 to 0 eV": 0.65, "−0.3 to 0 eV": 0.1, "0 to 0.3 eV": 0.13, "0 to 1.5 eV": 0.32}, "shares_at_the_fermi_level_percent": {"Po 6p": 93, "the rest": 7}, "states_at_the_fermi_level_per_eV_per_atom_of_its_element": {"Po 6p": 0.13}}, "structure": {"cell": {"a": 11.324, "b": 9.051, "c": 6.13, "beta": 117.08}, "sites": [["K", "4i", 0.3038, 0, 0.6352], ["Po", "2a", 0, 0, 0], ["Po", "8j", 0.0986, 0.2594, 0.7732]], "relaxed_in": "r²SCAN+rVV10", "starting_structure": "a guess, made by putting other elements into another crystal's structure, with its cell estimated from like compounds, by learned potentials and a fit to DFT's volumes"}, "ground_state": {"method": "r²SCAN+rVV10", "program": "our DFT code", "energy_above_hull_meV_per_atom": 15, "magnetic_order": "none"}, "notes_on_the_results": {"notes": ["Within 1.5 eV of the Fermi level the density of states, per eV and atom and averaged over about 0.1 eV, is highest (1.06) at −1.40 eV. It stays above half of that from −2.73 to −0.43 eV, which reaches beyond those 1.5 eV. Within 1.5 eV of the Fermi level it is lowest (0.075) at −0.10 eV."]}, "run_times": {"this_property": ["Our DFT code, r²SCAN+rVV10 single point with density of states (7 atoms, 252 k-points, 1,200-point k-mesh for the density of states): 45 s on 16 vCPUs (Intel Xeon)."]}}